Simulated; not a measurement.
{"series": "NH₂ replaced by Cl, on GaN(10-10), with one NH₂ on each top Ga and one H on each top N", "what_changes": "the coverage", "about": "These values are gathered from the members' own records, and the series may have further members that aren't given here. A pair of members is compared in the methods that have both. The methods disagree on it if two put it in opposite orders, each by more than any stated margin, and it's otherwise too close to tell if one is within that margin. Signs are counted likewise. A percentage is null where the mean size is within the margin. Agreement between methods doesn't show that they're right.", "quantities": [{"quantity": "the mean energy of NH₂(surface) + HCl(g) → Cl(surface) + NH₃(g), in eV", "methods_and_checks": ["r²SCAN+rVV10, on the lowest structures that a search on learned potentials and DFT's relaxations found. A mean or a change counts from the starting surface. RPBE, rev-vdW-DF2 and HSE06 are single points on the r²SCAN+rVV10 structures and lattice, and of those only rev-vdW-DF2 has dispersion. The cell keeps the untreated lattice, so a modified layer can be strained. Energies have no zero-point, thermal or spin–orbit terms, and none is a barrier. These values haven't been checked against measurements."], "members": [{"member": "1.0 per nm², or 1/6 for each (1×1) cell of the unreconstructed face", "note": "The added atoms lie on the surface, and break none of its back bonds.", "r²SCAN+rVV10": -1.15, "RPBE": -1.08, "rev-vdW-DF2": -1.09, "HSE06": -1.15}, {"member": "2.0 per nm², or 1/3 for each (1×1) cell of the unreconstructed face", "note": "The added atoms lie on the surface, and break none of its back bonds.", "r²SCAN+rVV10": -1.15, "RPBE": -1.08, "rev-vdW-DF2": -1.1, "HSE06": -1.15}, {"member": "4.1 per nm², or 2/3 for each (1×1) cell of the unreconstructed face", "note": "The added atoms lie on the surface, and break none of its back bonds. Formed, and still on the surface: 2 NH₃ (2 bonded to an atom of the surface).", "r²SCAN+rVV10": -1.05, "RPBE": -1.0, "rev-vdW-DF2": -1.0, "HSE06": -1.04}, {"member": "6.1 per nm², or 1 for each (1×1) cell of the unreconstructed face", "note": "The added atoms lie on the surface, and break none of its back bonds.", "r²SCAN+rVV10": -0.9, "RPBE": -0.84, "rev-vdW-DF2": -0.85, "HSE06": -0.89}], "agreement": {"margin": 0.03, "all methods": {"on_each_member's_sign": {"agree": 4, "disagree": 0}, "on_each_pair's_order": {"agree": 5, "disagree": 0, "too_close_to_tell": 1}}, "RPBE against r²SCAN+rVV10": {"on_each_member's_sign": {"agree": 4, "disagree": 0}, "on_each_pair's_order": {"agree": 5, "disagree": 0, "too_close_to_tell": 1}, "mean_difference": 0.0625, "mean_absolute_difference_as_percent_of_the_mean_size": 5.9, "mean_absolute_difference_in_changes_between_members_as_percent_of_their_mean_size": 8.2}, "rev-vdW-DF2 against r²SCAN+rVV10": {"on_each_member's_sign": {"agree": 4, "disagree": 0}, "on_each_pair's_order": {"agree": 5, "disagree": 0, "too_close_to_tell": 1}, "mean_difference": 0.0525, "mean_absolute_difference_as_percent_of_the_mean_size": 4.9, "mean_absolute_difference_in_changes_between_members_as_percent_of_their_mean_size": 3.5}, "HSE06 against r²SCAN+rVV10": {"on_each_member's_sign": {"agree": 4, "disagree": 0}, "on_each_pair's_order": {"agree": 5, "disagree": 0, "too_close_to_tell": 1}, "mean_difference": 0.005, "mean_absolute_difference_as_percent_of_the_mean_size": 0.5, "mean_absolute_difference_in_changes_between_members_as_percent_of_their_mean_size": 4.7}}}, {"quantity": "the rise of the vacuum level over the slab's inside, in eV", "methods_and_checks": ["r²SCAN+rVV10, on the lowest structures that a search on learned potentials and DFT's relaxations found. A mean or a change counts from the starting surface. RPBE, rev-vdW-DF2 and HSE06 are single points on the r²SCAN+rVV10 structures and lattice, and of those only rev-vdW-DF2 has dispersion. The cell keeps the untreated lattice, so a modified layer can be strained. Energies have no zero-point, thermal or spin–orbit terms, and none is a barrier. These values haven't been checked against measurements."], "members": [{"member": "1.0 per nm², or 1/6 for each (1×1) cell of the unreconstructed face", "r²SCAN+rVV10": 0.42, "RPBE": 0.41, "rev-vdW-DF2": 0.4, "HSE06": 0.42}, {"member": "2.0 per nm², or 1/3 for each (1×1) cell of the unreconstructed face", "r²SCAN+rVV10": 0.83, "RPBE": 0.81, "rev-vdW-DF2": 0.8, "HSE06": 0.84}, {"member": "4.1 per nm², or 2/3 for each (1×1) cell of the unreconstructed face", "r²SCAN+rVV10": 0.79, "RPBE": 0.75, "rev-vdW-DF2": 0.77, "HSE06": 0.78}, {"member": "6.1 per nm², or 1 for each (1×1) cell of the unreconstructed face", "r²SCAN+rVV10": 2.35, "RPBE": 2.28, "rev-vdW-DF2": 2.26, "HSE06": 2.38}], "agreement": {"margin": 0.03, "all methods": {"on_each_member's_sign": {"agree": 4, "disagree": 0}, "on_each_pair's_order": {"agree": 5, "disagree": 0, "too_close_to_tell": 1}}, "RPBE against r²SCAN+rVV10": {"on_each_member's_sign": {"agree": 4, "disagree": 0}, "on_each_pair's_order": {"agree": 6, "disagree": 0}, "mean_difference": -0.035, "mean_absolute_difference_as_percent_of_the_mean_size": 3.2, "mean_absolute_difference_in_changes_between_members_as_percent_of_their_mean_size": 3.4}, "rev-vdW-DF2 against r²SCAN+rVV10": {"on_each_member's_sign": {"agree": 4, "disagree": 0}, "on_each_pair's_order": {"agree": 5, "disagree": 0, "too_close_to_tell": 1}, "mean_difference": -0.04, "mean_absolute_difference_as_percent_of_the_mean_size": 3.6, "mean_absolute_difference_in_changes_between_members_as_percent_of_their_mean_size": 3.8}, "HSE06 against r²SCAN+rVV10": {"on_each_member's_sign": {"agree": 4, "disagree": 0}, "on_each_pair's_order": {"agree": 6, "disagree": 0}, "mean_difference": 0.0075, "mean_absolute_difference_as_percent_of_the_mean_size": 1.1, "mean_absolute_difference_in_changes_between_members_as_percent_of_their_mean_size": 2.2}}}, {"quantity": "the energy to take off GaCl₃(g), in eV", "methods_and_checks": ["r²SCAN+rVV10. Each value is one local removal from the lowest structure that a search found, with ligands from within 5 Å. What stays behind was only relaxed, so a value is an upper bound, and can jump by several eV between members with the atom that was within reach and how well its hole heals. All the methods share those structures, so their agreement doesn't make such a jump a trend in etching. None has been checked against a measurement. RPBE, rev-vdW-DF2 and HSE06 are single points on the r²SCAN+rVV10 structures and lattice, and of those only rev-vdW-DF2 has dispersion. The cell keeps the untreated lattice, so a modified layer can be strained. Energies have no zero-point, thermal or spin–orbit terms, and none is a barrier."], "members": [{"member": "4.1 per nm², or 2/3 for each (1×1) cell of the unreconstructed face", "note": "Bonds cut: 3 Ga–Cl and 4 Ga–N. It had none of its 3 ligands, and took 3 from other atoms.", "r²SCAN+rVV10": 9.77, "RPBE": 7.08, "rev-vdW-DF2": 8.9, "HSE06": 8.88}, {"member": "6.1 per nm², or 1 for each (1×1) cell of the unreconstructed face", "note": "Bonds cut: 2 Ga–Cl and 3 Ga–N. It had 1 of its 3 ligands, and took 2 from other atoms.", "r²SCAN+rVV10": 6.16, "RPBE": 3.79, "rev-vdW-DF2": 5.61, "HSE06": 5.21}], "agreement": {"margin": 0.03, "all methods": {"on_each_member's_sign": {"agree": 2, "disagree": 0}, "on_each_pair's_order": {"agree": 1, "disagree": 0}}, "RPBE against r²SCAN+rVV10": {"on_each_member's_sign": {"agree": 2, "disagree": 0}, "on_each_pair's_order": {"agree": 1, "disagree": 0}, "mean_difference": -2.53, "mean_absolute_difference_as_percent_of_the_mean_size": 31.8, "mean_absolute_difference_in_changes_between_members_as_percent_of_their_mean_size": 8.9}, "rev-vdW-DF2 against r²SCAN+rVV10": {"on_each_member's_sign": {"agree": 2, "disagree": 0}, "on_each_pair's_order": {"agree": 1, "disagree": 0}, "mean_difference": -0.71, "mean_absolute_difference_as_percent_of_the_mean_size": 8.9, "mean_absolute_difference_in_changes_between_members_as_percent_of_their_mean_size": 8.9}, "HSE06 against r²SCAN+rVV10": {"on_each_member's_sign": {"agree": 2, "disagree": 0}, "on_each_pair's_order": {"agree": 1, "disagree": 0}, "mean_difference": -0.92, "mean_absolute_difference_as_percent_of_the_mean_size": 11.6, "mean_absolute_difference_in_changes_between_members_as_percent_of_their_mean_size": 1.7}}}]}